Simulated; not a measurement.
{"property": "binding of a point defect to a dislocation", "host": "Pt", "host_structure": "fcc", "dislocation": "1/2⟨110⟩ 60° dislocation", "burgers_vector": "1/2⟨110⟩, 2.77 Å long", "line": "⟨110⟩", "glide_plane": "{111}", "defect": "Sb in place of Pt", "series": ["Substitutes for Pt, and its vacancy, at the 1/2⟨110⟩ 60° dislocation in Pt, by defect", "Sb in place of Pt at the dislocations of Pt, by dislocation", "Substitutional Sb at the 1/2⟨110⟩ 60° dislocation in fcc elements, by host"], "definition": "The defect's energy in the perfect crystal less that at its best place found at the core, each over the same cell without it, so that a positive value means attraction. The defect is defined by the atoms added and removed, and may take any shape.", "cell": "A periodic cell of 630 atoms, 8.3 Å long along the line, has two straight dislocations of opposite sign. Each lies 22 Å from the nearest other, and the cell was strained to cancel its mean normal stresses across the line, which leaves shear stresses of up to 0.9 GPa. Like dislocations repeat every 42 Å on a glide plane, which makes a split or spread core narrower than a lone one. One dislocation takes the defect.", "method": "Plane-wave PAW DFT in our DFT code, at 0 K, with no vibrations or spin–orbit coupling. Every run has a cutoff of 330 eV (the middle of its fade, and below the program's default for many elements), with our DFT code's larger frozen core for Pt, and Gaussian smearing of 0.25 eV. PBEsol relaxed the structures, at its own lattice. The values in r²SCAN and RPBE are single points on those, scaled to each one's own volume. Each supercell's energy follows our DFT code's search for lower electronic states, magnetic ones included. The reference is a perfect supercell of 243 atoms with the same length along the line. Forces are under 0.02 eV/Å, with the atoms over 11 Å across the line from the defect held, on a 1×1×2 k-mesh that is shifted by a quarter step. Half-shifted meshes of 2×2×8 and 3×3×8 in the two cells, run from the same moments with no new search, change PBEsol's binding by -0.06 eV, which is added to each method's value. They also decide between places within 0.08 eV.", "search": "At the core the learned potential PET-MAD made 37 relaxations, from unlike sites and from random leaps. DFT relaxed 5 structures: the lowest of those and some sites picked for their strain or bonding. The perfect crystal was searched likewise, with 1 in DFT.", "known_errors": "This kind of calculation narrowly missed its check against measurements. r²SCAN gave 9 of 13 bindings within a factor of 1.5 (median error 18%), while H in Al, N in Fe, O in Ta and Ag in Al were 36 to 70% too weak. Differences between like cases had 13 of 16 signs right, but a median error of 53%, where 50% was allowed. That covers only the hosts Al, Fe, Ni, Cu, Ag, Ta and W. In a test with embedded-atom potentials, this cell bound a vacancy 15% more strongly in Al and 26% more strongly in Cu than a cell over twice as wide. In 5 DFT repeats, a line at least half as long again changed the binding by 0.015 eV (3%) on average. In 11 random cases, a search twice as wide and from another seed changed none by over 0.03 eV (3%). On nine bindings in Al, Cu, Mo and W, eight of them in smaller cells, r²SCAN in VASP differed by 0.012 eV (2%) on average, and by at most 0.035 eV (9%). On 27 in Al, Nb and Ta it differed by 0.029 eV (4%) on average, and most for Fe, whose moments differed too: by 0.12 eV (14%) in Ta, and by 0.23 eV in Nb, where our DFT code found no binding. In 58 tests of r²SCAN, PBEsol and RPBE on small cells, these settings gave forces within 0.5% of those at 600 eV with the default cores.", "binding_energy_eV": {"PBEsol": 0.74, "r²SCAN": 0.73, "RPBE": 0.68}, "agreement": "All find attraction. They span 0.06 eV, or 8% of their mean size.", "by_place": {"about": "PBEsol's binding at each unlike place that it relaxed, on the relaxations' mesh, plus the finer meshes' change of the best place's binding. So the other rows can be 0.1 eV off.", "columns": ["x from the core's middle (Å)", "y", "the clean site's volume (% over the crystal's)", "nearest atoms", "binding (eV)"], "rows": [[1.0, 2.0, 7.7, "11 Pt at 2.66–3.28 Å", 0.74], [2.5, -0.3, -0.4, "11 Pt at 2.59–2.91 Å", 0.13], [-2.0, -0.3, -1.8, "11 Pt at 2.61–2.93 Å", 0.0], [-7.7, -11.7, -0.2, "12 Pt at 2.75–2.85 Å", -0.02, "between the dislocations"]]}, "structures_in_PBEsol": {"about": "Of the main states. Atoms are given in Å from the guest, with z along the line, and at the core y normal to {111}. The crystal's nearest neighbours are 2.77 Å apart. A Löwdin charge depends on its basis, and suits only a comparison of the two places.", "clean_core": {"atoms_unlike_the_crystal's_by_common_neighbour_analysis_in_2.77_ang_of_line": {"hcp": 4, "other": 3}}, "at_the_core": {"ang_from_the_core's_middle": 2.2, "side": "away from the extra half-plane (stretched)", "clean_site's_Voronoi_volume_percent_over_the_crystal's": 7.7, "nearest_atoms": "11 Pt at 2.66–3.28 Å", "ang_off_its_site": 0.09, "host_atoms_that_moved_over_0.3_bonds": 0, "Lowdin_charge_e": 0.12, "moment_added_to_the_cell_muB": 0.0, "atoms": ["Sb 0.00 0.00 0.00", "Pt -0.75 -2.26 1.21", "Pt -1.14 2.08 -1.24", "Pt 1.58 2.12 0.62", "Pt -0.17 -0.06 -2.73", "Pt 2.67 -0.02 -0.64", "Pt -0.07 -0.03 2.81", "Pt -1.12 2.09 1.54", "Pt 1.53 -2.41 -0.28", "Pt -0.75 -2.41 -1.57", "Pt -2.94 -0.07 1.35", "Pt -2.95 -0.07 -1.44", "Pt 1.53 2.10 -2.19", "Pt 2.67 -0.02 2.14", "Pt 1.51 -2.37 2.51", "Pt -3.00 -2.40 -0.11", "Pt 1.51 -2.37 -3.04"]}, "in_the_perfect_crystal": {"nearest_atoms": "12 Pt at 2.77–2.79 Å", "ang_off_its_site": 0.0, "host_atoms_that_moved_over_0.3_bonds": 0, "Lowdin_charge_e": 0.15, "moment_added_to_the_cell_muB": 0.0, "atoms": ["Sb 0.00 0.00 0.00", "Pt 0.00 0.00 -2.77", "Pt 0.00 0.00 2.77", "Pt -1.61 -2.27 0.00", "Pt 1.61 2.28 0.00", "Pt 2.42 0.00 -1.39", "Pt -2.42 0.00 1.39", "Pt 0.81 -2.28 -1.39", "Pt -0.81 2.28 1.39", "Pt -2.42 0.00 -1.39", "Pt 2.42 0.00 1.39", "Pt 0.81 -2.28 1.39", "Pt -0.81 2.28 -1.39", "Pt 1.60 2.27 -2.77", "Pt -1.60 -2.27 2.77", "Pt -1.60 -2.27 -2.78", "Pt 1.60 2.27 2.78", "Pt 3.21 -2.27 0.00", "Pt -3.21 2.27 0.00"]}}, "run_times": ["PBEsol relaxation of the host alone in the dipole's cell, with a search for lower electronic states, in our DFT code (630 atoms): 167 s on one H200.", "a search of a defect's sites and shapes, with the learned potential PET-MAD, 2 runs (243 to 630 atoms): 168 to 254 s each on 16 vCPUs (AMD EPYC, Intel Xeon).", "PBEsol relaxation of the defect in the dipole's cell, with a search for lower electronic states, in our DFT code, 5 runs (630 atoms): 156 to 160 s each on one H100.", "PBEsol single point of the host alone in the dipole's cell, on a finer mesh, in our DFT code (630 atoms): 90 s on one H200.", "PBEsol single point of the defect in the dipole's cell, on a finer mesh, in our DFT code (630 atoms): 165 s on one H100.", "r²SCAN single point of the defect in the dipole's cell, with a search for lower electronic states, in our DFT code (630 atoms): 265 s on one H100.", "r²SCAN single point of the host alone in the dipole's cell, with a search for lower electronic states, in our DFT code (630 atoms): 267 s on one H100.", "RPBE single point of the defect in the dipole's cell, with a search for lower electronic states, in our DFT code (630 atoms): 140 s on one H100.", "RPBE single point of the host alone in the dipole's cell, with a search for lower electronic states, in our DFT code (630 atoms): 136 s on one H100.", "PBEsol relaxation of the host alone in the perfect supercell, with a search for lower electronic states, in our DFT code (243 atoms): 576 s on 16 vCPUs (AMD EPYC).", "PBEsol relaxation of the defect in the perfect supercell, with a search for lower electronic states, in our DFT code (243 atoms): 27 s on one H100.", "PBEsol single point of the host alone in the perfect supercell, on a finer mesh, in our DFT code (243 atoms): 25 s on one H200.", "PBEsol single point of the defect in the perfect supercell, on a finer mesh, in our DFT code (243 atoms): 26 s on one H100.", "r²SCAN single point of the defect in the perfect supercell, with a search for lower electronic states, in our DFT code (243 atoms): 41 s on one H100.", "r²SCAN single point of the host alone in the perfect supercell, with a search for lower electronic states, in our DFT code (243 atoms): 1,167 s on 16 vCPUs (AMD EPYC).", "RPBE single point of the defect in the perfect supercell, with a search for lower electronic states, in our DFT code (243 atoms): 23 s on one H100.", "RPBE single point of the host alone in the perfect supercell, with a search for lower electronic states, in our DFT code (243 atoms): 668 s on 16 vCPUs (AMD EPYC)."]}